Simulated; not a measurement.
{"property": "local vibrational modes of a defect", "host": "bixbyite In₂O₃", "formula": "In2O3", "defect": "C on a site of O paired with an interstitial H", "symbol": "C_O–H_i", "charge": "+1", "space_group_of_the_host": "Ia-3", "series": ["Local modes of an interstitial H paired with another defect, in bixbyite In₂O₃", "Local modes of C_O–H_i in bixbyite In₂O₃, by charge", "Local modes of C_O–H_i(+1) across hosts"], "method": "Every value is calculated by DFT, and not measured, in the plane-wave PAW program VASP 6.6.1, and is in the meta-GGA r²SCAN unless it's under another method's name. The cell has 80 sites, on the lattice of r²SCAN in our DFT code, with one mean-value k-point, a cutoff of 500 eV and the PAW files C_GW_new, H_GW, In_d and O_GW_new. Its charge has a uniform background, and its forces no correction for that. Each run began with a rough one in PBEsol, from neutral atoms, whose mismatch in charge can set off a BRMIX warning there. The form and spin that it starts from were the lowest at this charge in HSE06, in a search of many sites, shapes and spins in our DFT code, on an earlier build, in which this charge is stable for some Fermi levels. That leaves out states whose carrier spreads into the host's bands. Such a search misses a lower form in about 4% of cases. r²SCAN relaxed that start, and moved each light atom (H#1 and C#2) by ±0.02 Å along three axes. The other force constants began as the perfect supercell's in r²SCAN, with guessed springs for new bonds. Those that a local mode needs were then calculated, by further moves along it, until at least 95% of it lay along calculated moves. That analysis is by our own code. To compare methods, the screened hybrid HSE06 and the GGAs PBEsol and RPBE were each set to relax the defect in that cell, and to move it there along the highest of those modes, up to three (only the highest of a degenerate set), allowing for a small change in their shape. All keep that one lattice. Each method's own would change its values. A stretch's anharmonic levels solve Schrödinger's equation on r²SCAN's curve along that mode alone. That leaves out its coupling to bends, rotation and the neighbours' own motion, which matters most for H between two atoms or in a strong hydrogen bond. There is no dispersion term, spin–orbit coupling, temperature or zero-point expansion of the lattice.", "lab_check": "For modes of H, r²SCAN passed a check against 43 measured lines, mostly stretches, in Si, Ge, III–V and II–VI compounds and oxides. Taking the anharmonic fundamental where one is given, it was 3.3% off on average and 12% at worst, and its changes between defects in one host were 15% off, with the right sign in all 61 that were over 3%. Ten of those stretches have only a harmonic value, which was 5% too high on average. With the same anharmonic shifts, HSE06 was about 4% off (mostly too high), PBEsol 6% (mostly too low) and RPBE 3%. For modes of heavier atoms, r²SCAN passed a check against 45 measured lines in semiconductors, with none in an oxide. It found no mode for one. Its harmonic values of the rest were 2.0% off on average and 9% at worst, and its changes between defects in one host were 8% off, with the right sign in 269 of the 270 that were over 3%. HSE06 was about 2% off, and PBEsol and RPBE 3 to 4% too low. Over both H and heavier atoms, 45 isotope shifts were 4.6% off. Most of the measured lines were read in abstracts, reviews and tables, and no mode in a gap of the host's bands was among them.", "known_error": "In 95 defects in oxides, nitrides and other crystals with wide gaps, a cell of about twice this size changed local modes by 0.5% on average and 2.6% at most, but for one that relaxed otherwise. A 2×2×2 k-mesh changed those of about 120 defects by 0.2% on average and 3% at most. Harder PAW files at 950 eV changed 115 defects' modes by 0.5% on average and 7% at most. Moving every atom changed three defects' by at most 0.2%. A mode near a band's edge can count as local in one cell and not in another, and one can be missed if it's weakly localised, above all in a gap, or if it lies mostly on a displaced neighbour. Under 1,000 cm⁻¹ HSE06's values, which come from its forces, are now and then rough. ", "definitions": "A local mode here lies outside the perfect crystal's phonon bands (over 1% above their top, or in a gap and 2.5% clear of them), and has at least 30% of its kinetic energy on the light atoms and their neighbours. The defect's other atoms may have modes of their own, which are given apart, and only where they were calculated and lie over 2% above the bands. The point group is that of the atoms within about 3 Å of the defect, to 0.05 Å. Modes that it makes degenerate are given as one, at their mean, since the cell's shape and its k-points can split them, and can lower the point group too. Wavenumbers are harmonic unless they're called anharmonic, and are for each element's commonest isotope. Whether a mode shows in infrared absorption or Raman scattering isn't calculated. A light atom's force constants and own wavenumbers are with every other atom held, along its three principal axes, and aren't lines of a spectrum. Its quartiles are those of the wavenumbers among which its kinetic energy along that axis is shared once all atoms move. Inside the host's bands these are rough, since they rest mostly on the perfect crystal's force constants, and are no sharp lines. A small v is a vacancy.", "notes": ["The perfect host's force constants were calculated with the PAW file In_d_GW in place of In_d."], "structure_in_r²SCAN": {"shape": "One H lies between the sites, with 1 C at 1.11 Å, 1 O at 2.06 Å and 2 In at 2.07 to 2.39 Å. One C lies between the sites, with 1 H at 1.11 Å, 1 O at 1.49 Å and 2 In at 2.09 to 2.31 Å. A 4-fold site of O is empty, 1.29 Å from the H and 1.07 Å from the C. Those two atoms are 1.11 Å apart.", "point_group": "C1", "atoms_Å": {"H#1": "0.000 0.000 0.000", "C#2": "-0.495 -0.021 0.992", "O#3": "0.627 -0.250 1.951", "In#4": "-0.393 -1.418 -1.454", "In#5": "-0.246 2.040 1.228", "In#6": "-2.501 -1.140 1.282", "O#7": "-1.322 -2.305 2.736", "O#8": "-1.250 -4.984 2.159", "O#9": "0.974 -4.988 0.248"}, "largest_force_left_eV/Å": 0.01}, "electrons_in_r²SCAN": {"net_spin_μB": 0, "least_gap_within_one_spin_at_the_k_point_eV": 0.98, "energies_of_other_net_spins_above_it_unrelaxed_eV": {"2 μB": 1.17}}, "top_of_the_host's_phonon_bands_in_r²SCAN": "628 cm⁻¹, from the force constants of a perfect cell of 160 sites. Those lack the long-range field of the longest longitudinal optical waves, which may lie higher, or in a gap. Without that field a gap among the optical bands can also close, and a mode in it then isn't listed.", "local_modes": [{"r²SCAN_wavenumber_cm⁻¹": 2849, "degeneracy": 1, "lies": "354% above the host's phonon bands", "motion": "It mainly stretches C#2–H#1.", "shares_of_its_kinetic_energy": {"H#1": 0.93, "C#2": 0.07}, "moves_for_a_longest_of_1": {"H#1": "0.43 -0.03 -0.90", "C#2": "-0.04 0.00 0.07"}, "changes_of_bonds_with_those_moves": {"H#1–C#2": 1.08, "H#1–In#4": -0.58}, "direction_of_H#1's_move": "20° from a ⟨110⟩ direction", "isotopes_in_r²SCAN": [{"change": "D in place of H at H#1", "wavenumber_cm⁻¹": 2085, "shift_cm⁻¹": -764.0, "ratio_of_H's_to_D's": 1.366}, {"change": "¹³C in place of ¹²C at C#2", "wavenumber_cm⁻¹": 2841, "shift_cm⁻¹": -7.5}], "anharmonic_in_r²SCAN": {"fundamental_cm⁻¹": 2707, "change_from_the_harmonic_%": -5.0, "first_overtone_cm⁻¹": 5276, "fundamental_with_D_cm⁻¹": 2008, "ratio_of_H's_to_D's": 1.348, "change_in_C#2–H#1_in_Å_and_energy_in_eV": ["-0.287 2.166", "-0.143 0.388", "0.000 0.000", "0.143 0.215", "0.287 0.662", "0.430 1.169"], "notes": ["Of the terms that are left out, the neighbours' giving way to its mean pull would by itself lower it by roughly 1%."]}, "by_method_cm⁻¹": {"r²SCAN": 2849, "HSE06": 2894, "PBEsol": 2760, "RPBE": 2837}, "methods'_range_as_%_of_their_mean": 4.7}, {"r²SCAN_wavenumber_cm⁻¹": 1250, "degeneracy": 1, "lies": "99% above the host's phonon bands", "motion": "H#1 moves across its bond to C#2: a bend, or wag.", "shares_of_its_kinetic_energy": {"H#1": 0.87, "C#2": 0.08, "O#3": 0.05}, "moves_for_a_longest_of_1": {"H#1": "0.85 0.20 0.48", "C#2": "-0.07 0.00 0.05", "O#3": "-0.01 0.01 -0.06"}, "changes_of_bonds_with_those_moves": {"H#1–In#4": 0.64}, "direction_of_H#1's_move": "19° from a ⟨110⟩ direction", "isotopes_in_r²SCAN": [{"change": "D in place of H at H#1", "wavenumber_cm⁻¹": 943, "shift_cm⁻¹": -306.7, "ratio_of_H's_to_D's": 1.325}, {"change": "¹³C in place of ¹²C at C#2", "wavenumber_cm⁻¹": 1246, "shift_cm⁻¹": -3.8}, {"change": "¹⁸O in place of ¹⁶O at O#3", "wavenumber_cm⁻¹": 1247, "shift_cm⁻¹": -3.3}], "by_method_cm⁻¹": {"r²SCAN": 1250, "HSE06": 1254, "PBEsol": 1189, "RPBE": 1237}, "methods'_range_as_%_of_their_mean": 5.3}, {"r²SCAN_wavenumber_cm⁻¹": 918, "degeneracy": 1, "lies": "46% above the host's phonon bands", "motion": "H#1 moves across its bond to C#2: a bend, or wag.", "shares_of_its_kinetic_energy": {"H#1": 0.93, "C#2": 0.03, "O#3": 0.02}, "moves_for_a_longest_of_1": {"H#1": "-0.15 0.98 -0.09", "C#2": "0.02 -0.03 0.04"}, "changes_of_bonds_with_those_moves": {"H#1–In#4": 0.59}, "direction_of_H#1's_move": "10° from a ⟨100⟩ direction", "isotopes_in_r²SCAN": [{"change": "D in place of H at H#1", "no_value": "It then mixes with other modes, or no longer counts as local."}, {"change": "¹³C in place of ¹²C at C#2", "wavenumber_cm⁻¹": 917, "shift_cm⁻¹": -0.9}, {"change": "¹⁸O in place of ¹⁶O at O#3", "wavenumber_cm⁻¹": 917, "shift_cm⁻¹": -1.2}], "by_method_cm⁻¹": {"r²SCAN": 918, "HSE06": 937, "PBEsol": 902, "RPBE": 917}, "methods'_range_as_%_of_their_mean": 3.8}, {"r²SCAN_wavenumber_cm⁻¹": 816, "degeneracy": 1, "lies": "30% above the host's phonon bands", "motion": "It mainly stretches O#3–C#2.", "shares_of_its_kinetic_energy": {"O#3": 0.48, "C#2": 0.47}, "moves_for_a_longest_of_1": {"H#1": "0.23 0.43 0.02", "C#2": "-0.78 0.27 -0.56", "O#3": "0.61 -0.34 0.52", "O#7": "0.06 -0.01 0.05"}, "changes_of_bonds_with_those_moves": {"H#1–In#4": 0.35, "C#2–O#3": 1.84, "C#2–In#5": -0.12, "C#2–In#6": -0.49}, "direction_of_C#2's_move": "18° from a ⟨110⟩ direction", "isotopes_in_r²SCAN": [{"change": "¹³C in place of ¹²C at C#2", "wavenumber_cm⁻¹": 801, "shift_cm⁻¹": -15.1}, {"change": "¹⁸O in place of ¹⁶O at O#3", "wavenumber_cm⁻¹": 794, "shift_cm⁻¹": -22.2}]}, {"r²SCAN_wavenumber_cm⁻¹": 696, "degeneracy": 1, "lies": "11% above the host's phonon bands", "motion": "It mainly stretches In#5–C#2.", "shares_of_its_kinetic_energy": {"C#2": 0.9, "In#5": 0.05}, "moves_for_a_longest_of_1": {"H#1": "-0.04 -0.22 0.02", "C#2": "-0.20 -0.97 -0.11", "O#3": "0.04 -0.01 0.03", "In#5": "0.01 0.08 0.01", "O#7": "0.03 0.04 -0.05"}, "changes_of_bonds_with_those_moves": {"H#1–In#4": -0.15, "C#2–O#3": 0.12, "C#2–In#5": 1.07, "C#2–In#6": -0.64}, "direction_of_C#2's_move": "13° from a ⟨100⟩ direction", "isotopes_in_r²SCAN": [{"change": "¹³C in place of ¹²C at C#2", "wavenumber_cm⁻¹": 671, "shift_cm⁻¹": -24.3}]}, {"r²SCAN_wavenumber_cm⁻¹": 275, "degeneracy": 1, "lies": "in the gap between the host's phonon bands, from 259 to 290 cm⁻¹, but so near them that the longest longitudinal optical waves, which the cell lacks, may reach it", "shares_of_its_kinetic_energy": {"C#2": 0.13, "O#3": 0.11, "O#8": 0.09, "In#6": 0.06, "O#7": 0.06, "O#9": 0.06, "In#4": 0.03}, "moves_for_a_longest_of_1": {"H#1": "0.67 0.56 -0.50", "C#2": "0.40 0.01 -0.64", "O#3": "0.39 0.35 -0.31", "In#4": "0.03 0.01 -0.12", "In#5": "-0.02 0.05 0.05", "In#6": "-0.12 -0.03 0.12", "O#7": "-0.19 0.42 -0.02", "O#8": "-0.30 0.36 0.28", "O#9": "-0.26 -0.27 0.26"}, "changes_of_bonds_with_those_moves": {"H#1–In#4": 0.23, "C#2–O#3": 0.16, "C#2–In#6": 0.56}, "isotopes_in_r²SCAN": [{"change": "¹³C in place of ¹²C at C#2", "wavenumber_cm⁻¹": 273, "shift_cm⁻¹": -1.5}]}], "light_atoms_in_r²SCAN": [{"atom": "H#1", "neighbours_Å": {"C#2": 1.109, "In#4": 2.068}, "angle_between_them_°": 122, "principal_axes": [{"axis": "-0.42 0.04 0.91", "force_constant_eV/Å²": 28.1, "own_wavenumber_cm⁻¹": 2753, "quartiles_cm⁻¹": [2850, 2850, 2850]}, {"axis": "-0.89 -0.22 -0.40", "force_constant_eV/Å²": 5.09, "own_wavenumber_cm⁻¹": 1172, "quartiles_cm⁻¹": [1250, 1250, 1250]}, {"axis": "-0.18 0.97 -0.13", "force_constant_eV/Å²": 2.95, "own_wavenumber_cm⁻¹": 893, "quartiles_cm⁻¹": [920, 920, 920]}], "harmonic_zero_point_energy_saved_by_D_meV": 84}, {"atom": "C#2", "neighbours_Å": {"H#1": 1.109, "O#3": 1.494, "In#5": 2.09, "In#6": 2.314}, "principal_axes": [{"axis": "-0.52 -0.08 0.85", "force_constant_eV/Å²": 34.1, "own_wavenumber_cm⁻¹": 879, "quartiles_cm⁻¹": [270, 350, 450]}, {"axis": "-0.10 0.99 0.03", "force_constant_eV/Å²": 20.1, "own_wavenumber_cm⁻¹": 674, "quartiles_cm⁻¹": [700, 700, 700]}, {"axis": "-0.85 -0.07 -0.52", "force_constant_eV/Å²": 17.5, "own_wavenumber_cm⁻¹": 629, "quartiles_cm⁻¹": [310, 700, 820]}]}], "bonds_by_method_Å": {"H#1–C#2": {"r²SCAN": 1.109, "HSE06": 1.107, "PBEsol": 1.123, "RPBE": 1.111}}, "host_crystal": {"primitive_cell_Å": ["5.0785 5.0785 5.0785", "5.0785 -5.0785 -5.0785", "-5.0785 5.0785 -5.0785"], "supercell_matrices": {"80 sites": [[1, 0, 1], [0, 1, 1], [-1, -1, 0]]}}, "run_times": ["r²SCAN relaxation, force constants and local modes, in VASP, in the small cell (81 atoms): 5,996 s on 16 vCPUs (Intel Xeon).", "HSE06 relaxation and displacements, in VASP, in the small cell (81 atoms): 4,256 s on 32 vCPUs (AMD EPYC).", "PBEsol relaxation and displacements, in VASP, in the small cell (81 atoms): 352 s on 16 vCPUs (AMD EPYC).", "RPBE relaxation and displacements, in VASP, in the small cell (81 atoms): 602 s on 16 vCPUs (AMD EPYC).", "r²SCAN single point at another spin, in VASP, in the small cell (81 atoms): 176 s on 16 vCPUs (AMD EPYC)."]}